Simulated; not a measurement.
{"reaction": "Rh(CH2CHCHCH2)Cp + HI → Rh(CH2CHCHCH2)I + CpH", "what": "Protolysis in the gas: the I of HI takes the place of Cp on Rh, and that leaves with its H.", "abbreviations": {"CpH": "cyclopentadiene, C5H6", "Cp": "cyclopentadienyl, C5H5", "CH2CHCHCH2": "butadiene"}, "about": "One reaction of two uncharged molecules in the gas. The first is a precursor for atomic layer or chemical vapour deposition, a fragment of one or the product of its earlier exchanges, and the other a co-reactant, etchant, by-product or radical that it may meet. Such reactions run where doses overlap, and are only analogues of those on a surface. The reaction was listed by rule, so the same pair may react faster in another way, and its molecules may never have been made. Each is taken as a monomer, though some, such as BH3 and many of Al's, dimerise. Formulas show which atoms are joined, and no multiple bonds.", "method": {"program": "PySCF 2.15.1, in Gaussian basis sets with density fitting. Elements beyond Kr have scalar-relativistic core potentials, and lighter ones no relativity.", "search": "The learned potential OrbMol-v2 searched each molecule's shapes, conformers and spins. It sought the path from random guesses with the bonds half made, and by drawing the free molecules together, and followed each saddle down on both sides. Isomers of one complex are taken to interconvert freely.", "structures": "The lowest few forms of each molecule and the lowest path's saddles were relaxed in ωB97X-D3(BJ), in def2-TZVP with def2-SVP on C and H. So were that path's intermediates, and the reactants' complex and the deepest one where the potential binds them by over 34 kJ/mol, in one whole spin. That functional also gave the harmonic vibrations (by finite differences), the dipoles, the Mayer bond orders and the Hirshfeld charges, whose free atoms are spherical, spin-restricted Hartree–Fock ones.", "energies": "Single points on those structures in def2-TZVPD, with no counterpoise correction. ωB97M-V is the main method, and each molecule has the spin that is lowest in it. Open shells are unrestricted, and so is a singlet saddle, pair's complex or molecule with a partly filled d shell, where ωB97X-D3(BJ) finds that lower. Those states were tested for stability only in that functional, from which the others start. The d⁰ molecules of Cr, Ru and Os were tested too, unless a doubt says otherwise, but are taken as open shells only where all four functionals prefer that by 8 kJ/mol or more, since exact exchange favours it. Other singlet molecules are restricted and untested. r²SCAN has no exact exchange, and usually puts barriers too low. Spin–orbit coupling is left out, but for the levels of free O, OH and halogen atoms, which are from separate first-order PBE0 runs in our DFT code.", "CCSD(T)": "On restricted Hartree–Fock orbitals with a frozen core, in def2-TZVPP, plus MP2's change on going to def2-QZVPP. It isn't extrapolated to a complete basis. Transition metals' outer s and p shells, and the d shells of Ga to Br and In to I, are correlated in these valence bases with no counterpoise correction, which overbinds their saddles and complexes (by up to 26 kJ/mol, or 39%, in a few tests in MP2).", "thermal_terms": "Ideal gases at 1 bar, of rigid rotors with unscaled harmonic vibrations, each in one conformer. The entropy of modes under about 100 cm⁻¹ is damped by Grimme's formula. All the methods share these terms.", "rates": "Transition-state theory from the free reactants over each saddle, with Eckart's tunnelling. That is in series with their meeting, as hard spheres 5 Å across, and with the products' parting, by detailed balance with such a meeting (or for a single product, with its falling apart at kT/h). They're forward rates, in the limit of high pressure, with any complex in a steady state. An error of 10 kJ/mol changes one eightfold at 300 °C. The shared entropies' error can be tenfold too, and isn't in the spread."}, "known_errors": ["Against measurements on small molecules, ωB97M-V missed three of our five marks. Its reaction enthalpies are off by 7 kJ/mol on average (8%) in 27 cases with no transition metal, which passed, and by 20 (24%) in 14 with one, which missed. Its 16 rates of abstraction are off threefold on average, which passed. Its 12 other rates are off twentyfold, and their changes between like cases by 106%, which missed. The worst are its only two of transition metals: Ti(NMe2)4 with NH3 is ten million times too slow, for no known reason, and Fe(CO)4 with H2, which changes spin, 20,000 times too fast. Its 20 activation energies are off by 7 kJ/mol (42%), which missed. In that order CCSD(T), which lacks that Ti case, is off by 6%, 16%, elevenfold, eightfold and 21%. Four more cases have no calculated rate. Nearly all the rates are of silanes and germanes, and none is of Mo, W, Ru, Rh or Ir, nor of an exchange between centres, a silylation, an addition to an oxo or a transfer of O.", "In 47 random cases with a rate, most of them small, a separate search from other random starts gave one over ten times higher in 1 (2%), by 300,000 times, and over ten times lower in 2.", "DFT refines only the potential's lowest saddle for a stage, unless that fails. "], "molecules": {"Rh(CH2CHCHCH2)Cp": {"spin": "singlet", "reacting_bonds": ["Rh–C 2.20 Å, order 0.41; summed over that group's 5 donor atoms, 1.89"], "charges_e": ["Rh +0.34"], "dipole_D": 0.78, "symmetry_number": 1}, "HI": {"spin": "singlet", "reacting_bonds": ["H–I 1.61 Å, order 0.99"], "dipole_D": 0.51, "symmetry_number": 1}, "Rh(CH2CHCHCH2)I": {"spin": "singlet", "reacting_bonds": ["Rh–I 2.53 Å, order 0.95"], "charges_e": ["Rh +0.28"], "dipole_D": 5.59, "symmetry_number": 1}, "CpH": {"spin": "singlet", "reacting_bonds": ["H–C 1.11 Å, order 0.92"], "dipole_D": 0.49, "symmetry_number": 2}}, "reaction_enthalpy_at_298_K_kJ_mol": {"ωB97M-V": 69.4, "PW6B95-D3(BJ)": 65.3, "PBE0-D3(BJ)": 61.4, "r²SCAN-D4": 63.5, "CCSD(T)": 73.5, "range": "12.1 kJ/mol, 18% of their mean size", "signs": "agree"}, "of_which_zero_point_kJ_mol": 8.9, "reaction_entropy_at_298_K_J_mol_K": 41.3, "ωB97M-V_reaction_free_energy_at_1_bar_kJ_mol": {"100 °C": 54.2, "200 °C": 50.7, "300 °C": 47.4, "400 °C": 44.4}, "paths": [{"whole_spin": "singlet", "tries": 248, "path": "The lowest found. A lower one may exist.", "stages": [{"imaginary_mode_cm-1": "134i", "enthalpy_over_the_free_reactants_at_298_K_kJ_mol": {"ωB97M-V": 66.8, "PW6B95-D3(BJ)": 60.9, "PBE0-D3(BJ)": 50.2, "r²SCAN-D4": 45.1, "range": "21.7 kJ/mol, 39% of their mean size", "signs": "agree"}, "of_which_zero_point_kJ_mol": 5.5, "entropy_at_298_K_J_mol_K": -155.2, "parting": ["Rh–C 2.20 Å, order 0.44; summed over that group's 5 donor atoms, 1.89", "H–I 2.32 Å, order 0.34"], "forming": ["Rh–I 3.88 Å, order 0.07", "H–C 1.26 Å, order 0.58"], "other_bonds_between_the_two": ["Rh–H 2.02 Å, order 0.14"], "charge_on_the_first_reactants_atoms_e": 0.55, "structure_Å": "Rh 0.00 0.00 0.00; C -1.50 0.86 -1.24; H -2.55 0.59 -1.05; H -1.14 0.61 -2.25; C -0.92 1.86 -0.43; H -1.49 2.38 0.34; C 0.51 2.00 -0.46; H 0.99 2.63 0.29; C 1.25 1.14 -1.29; H 0.91 0.82 -2.29; H 2.33 1.09 -1.14; C -0.97 -1.78 0.85; H -1.99 -2.07 0.60; C 0.23 -2.20 0.09; H 0.32 -3.21 -0.33; C 1.34 -1.54 0.81; H 2.39 -1.62 0.51; C 0.85 -0.86 1.93; H 1.45 -0.30 2.65; C -0.58 -1.01 1.96; H -1.25 -0.57 2.70; I 0.13 -1.89 -3.39; H 0.15 -1.71 -1.07"}], "lowest_complexes_found": [{"what": "the products' complex", "enthalpy_over_the_free_reactants_at_298_K_kJ_mol": {"ωB97M-V": -44.4, "PW6B95-D3(BJ)": -44.7, "PBE0-D3(BJ)": -54.7, "r²SCAN-D4": -56.5, "range": "12.1 kJ/mol, 24% of their mean size", "signs": "agree"}, "entropy_at_298_K_J_mol_K": -159.3, "parting": ["Rh–C 2.14 Å, order 0.49; summed over that group's 5 donor atoms, 2.21", "H–I 2.79 Å, order 0.00"], "forming": ["Rh–I 2.67 Å, order 0.77", "H–C 1.10 Å, order 0.95"], "charge_on_the_first_reactants_atoms_e": 0.29}]}], "rates": {"°C": [100, 200, 300, 400], "log10_rate_constant_cm3_per_molecule_and_s": {"ωB97M-V": [-23.9, -21.8, -20.4, -19.4], "PW6B95-D3(BJ)": [-23.1, -21.2, -19.9, -19.0], "PBE0-D3(BJ)": [-21.6, -20.0, -18.9, -18.2], "r²SCAN-D4": [-20.9, -19.4, -18.5, -17.8], "range": [3.0, 2.4, 1.9, 1.6]}, "ωB97M-V_log10_chance_per_collision": [-14.3, -12.3, -10.9, -10.0], "ωB97M-V_limited_at_300_°C_by": "a saddle", "ωB97M-V_tunnelling_factor_at_the_highest_saddle": [1.0, 1.0, 1.0, 1.0]}, "run_times": ["search over shapes, conformers and spins, with the learned potential OrbMol-v2, 4 runs (2 to 21 atoms): 7 to 123 s each on 4 vCPUs (AMD EPYC, Intel Xeon).", "ωB97X-D3(BJ) relaxations and vibrations, and single points in four functionals, in PySCF, 2 runs (12 to 21 atoms): 1,059 to 1,569 s each on 8 vCPUs (AMD EPYC).", "ωB97X-D3(BJ) relaxations and vibrations, and single points in four functionals, in PySCF, 2 runs (2 to 11 atoms): 11 to 154 s each on 4 vCPUs (AMD EPYC).", "search for a reaction's path, with the learned potential OrbMol-v2, 2 runs (23 atoms): 847 to 1,685 s each on 16 vCPUs (AMD EPYC, Intel Xeon).", "ωB97X-D3(BJ) saddle search and vibrations, and single points in four functionals, in PySCF (23 atoms): 3,693 s on 8 vCPUs (AMD EPYC).", "ωB97X-D3(BJ) relaxation of a complex, its vibrations, and single points in four functionals, in PySCF (23 atoms): 3,728 s on 8 vCPUs (AMD EPYC).", "CCSD(T) in a triple-zeta basis, and MP2 in that and a quadruple-zeta one, in PySCF (21 atoms): 12,589 s on 32 vCPUs (AMD EPYC).", "CCSD(T) in a triple-zeta basis, and MP2 in that and a quadruple-zeta one, in PySCF (2 atoms): 5 s on 4 vCPUs (AMD EPYC).", "CCSD(T) in a triple-zeta basis, and MP2 in that and a quadruple-zeta one, in PySCF (12 atoms): 1,715 s on 16 vCPUs (AMD EPYC).", "CCSD(T) in a triple-zeta basis, and MP2 in that and a quadruple-zeta one, in PySCF (11 atoms): 295 s on 8 vCPUs (AMD EPYC)."]}